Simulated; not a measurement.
{"series": "Clusters of 2 atoms on Cu(111)", "what_changes": "the metal", "about": "These values are gathered from the members' own records, and the series may have further members that aren't given here. A pair of members is compared in the methods that have both. The methods disagree on it if two put it in opposite orders, each by more than any stated margin, and it's otherwise too close to tell if one is within that margin. Signs are counted likewise. A percentage is null where the mean size is within the margin. Agreement between methods doesn't show that they're right.", "quantities": [{"quantity": "binding per atom, against lone adatoms, in eV", "methods_and_checks": ["Slab DFT in our DFT code, on the lowest flat and heaped clusters that a search with learned potentials and DFT found. Each semilocal method relaxed those, and any hybrid's or VASP's values are single points. A positive binding is a gain. One that breaks or much stretches a bond of the slab counts as reacted, and is used only where no other was found, or where most clusters react. A cluster is heaped if an atom sits on top of others, or stands over 1.2 Å above one and clearly further from the slab, so an upright one counts. Any other is called flat, and can be tilted, puckered or even three-dimensional. Either may be a saddle. This method missed our own marks against measurements. In r²SCAN+rVV10, dimers' binding on metals had a median error of 47% (0.09 eV; always guessing the measured median gives 34%), too strong in 6 of 14, with the right sign in 10 of 11 changes over 0.1 eV. Lone atoms' binding, nearly all on metals, had a median error of 26% (0.53 eV; always guessing the measured median gives 15%), too strong in 21 of 26, with the right sign in 48 of 62 changes over 0.1 eV. Whether the flat cluster of six is the lower gave the observed wetting in 50 of 59 pairs, and wrongly said 'wets' in 9 and 'does not wet' in 0, while guessing that metals alone are wetted gets 50. No nitride, silica or passivated face was among these. The search can miss a form's lowest cluster, and the slab, its mesh or a sheet's cell can be too small. A search of twice the effort from another seed, on 25 random pairs whose surface mostly stays intact, ended over 0.1 eV lower for 8 of 129 structures and as much higher for 1 (by at most 1.2 eV, or 11% of that one's binding against free atoms). It found 6 forms that the first hadn't, and missed 3. With a denser mesh (and a metal one layer thicker) or a wider sheet, the binding per atom of 12 clusters of four against free atoms moved by at most 0.09 eV (2%). Heaped less flat moved by at most 0.11 eV (10% of its mean size), but for one case whose new search missed the lowest heap, by 2.0 eV."], "members": [{"member": "Ag", "r²SCAN+rVV10": 0.06, "RPBE": 0.01, "PBEsol": 0.06}, {"member": "Al", "r²SCAN+rVV10": 0.16, "RPBE": 0.16, "PBEsol": 0.15}, {"member": "Au", "r²SCAN+rVV10": 0.04, "RPBE": -0.03, "PBEsol": 0.06}, {"member": "Bi", "r²SCAN+rVV10": 0.15, "RPBE": 0.13, "PBEsol": 0.17}, {"member": "Co", "r²SCAN+rVV10": 0.19, "RPBE": 0.28}, {"member": "Cu", "r²SCAN+rVV10": 0.12, "RPBE": 0.07, "PBEsol": 0.12}, {"member": "Fe", "r²SCAN+rVV10": 0.17, "RPBE": 0.31}, {"member": "In", "r²SCAN+rVV10": 0.0, "RPBE": -0.03, "PBEsol": 0.01}, {"member": "Ir", "r²SCAN+rVV10": 0.86, "RPBE": 0.69, "PBEsol": 0.77}, {"member": "Mg", "r²SCAN+rVV10": -0.09, "RPBE": -0.05, "PBEsol": -0.08}, {"member": "Mn", "r²SCAN+rVV10": 0.01, "RPBE": 0.02, "PBEsol": 0.06}, {"member": "Mo", "r²SCAN+rVV10": 1.01, "RPBE": 1.34, "PBEsol": 1.72}, {"member": "Nb", "note": "Its own record lists doubts.", "r²SCAN+rVV10": 1.17, "RPBE": 1.33, "PBEsol": 1.52}, {"member": "Ni", "r²SCAN+rVV10": 0.23, "RPBE": 0.26}, {"member": "Pd", "note": "Its own record lists doubts.", "r²SCAN+rVV10": 0.18, "RPBE": 0.13, "PBEsol": 0.2}, {"member": "Pt", "note": "Its own record lists doubts.", "r²SCAN+rVV10": 0.25, "RPBE": 0.18, "PBEsol": 0.28}, {"member": "Re", "r²SCAN+rVV10": 1.21, "RPBE": 1.36, "PBEsol": 1.75}, {"member": "Rh", "r²SCAN+rVV10": 0.56, "RPBE": 0.45, "PBEsol": 0.52}, {"member": "Ru", "r²SCAN+rVV10": 0.68, "RPBE": 0.83, "PBEsol": 1.05}, {"member": "Sb", "r²SCAN+rVV10": 0.15, "RPBE": 0.13, "PBEsol": 0.18}, {"member": "Sn", "note": "Its own record lists doubts.", "r²SCAN+rVV10": 0.18, "RPBE": 0.17, "PBEsol": 0.19}, {"member": "Ta", "r²SCAN+rVV10": 1.16, "RPBE": 1.22, "PBEsol": 1.31}, {"member": "Ti", "r²SCAN+rVV10": 0.14, "RPBE": 0.37, "PBEsol": 0.49}, {"member": "W", "r²SCAN+rVV10": 1.47, "RPBE": 1.59, "PBEsol": 1.92}, {"member": "Zn", "r²SCAN+rVV10": -0.01, "RPBE": -0.04, "PBEsol": 0.0}], "agreement": {"margin": 0.04, "RPBE against r²SCAN+rVV10": {"on_each_member's_sign": {"agree": 20, "disagree": 0, "too_close_to_tell": 5}, "on_each_pair's_order": {"agree": 241, "disagree": 8, "too_close_to_tell": 51}, "mean_difference": 0.0332, "mean_absolute_difference_as_percent_of_the_mean_size": 21.4, "mean_absolute_difference_in_changes_between_members_as_percent_of_their_mean_size": 26.1}, "PBEsol against r²SCAN+rVV10": {"on_each_member's_sign": {"agree": 18, "disagree": 0, "too_close_to_tell": 4}, "on_each_pair's_order": {"agree": 197, "disagree": 4, "too_close_to_tell": 30}, "mean_difference": 0.136, "mean_absolute_difference_as_percent_of_the_mean_size": 33.9, "mean_absolute_difference_in_changes_between_members_as_percent_of_their_mean_size": 41.6}}}, {"quantity": "energy per atom over the bulk metal, in eV", "methods_and_checks": ["Slab DFT in our DFT code, on the lowest flat and heaped clusters that a search with learned potentials and DFT found. Each semilocal method relaxed those, and any hybrid's or VASP's values are single points. A positive binding is a gain. One that breaks or much stretches a bond of the slab counts as reacted, and is used only where no other was found, or where most clusters react. A cluster is heaped if an atom sits on top of others, or stands over 1.2 Å above one and clearly further from the slab, so an upright one counts. Any other is called flat, and can be tilted, puckered or even three-dimensional. Either may be a saddle. This method missed our own marks against measurements. In r²SCAN+rVV10, dimers' binding on metals had a median error of 47% (0.09 eV; always guessing the measured median gives 34%), too strong in 6 of 14, with the right sign in 10 of 11 changes over 0.1 eV. Lone atoms' binding, nearly all on metals, had a median error of 26% (0.53 eV; always guessing the measured median gives 15%), too strong in 21 of 26, with the right sign in 48 of 62 changes over 0.1 eV. Whether the flat cluster of six is the lower gave the observed wetting in 50 of 59 pairs, and wrongly said 'wets' in 9 and 'does not wet' in 0, while guessing that metals alone are wetted gets 50. No nitride, silica or passivated face was among these. The search can miss a form's lowest cluster, and the slab, its mesh or a sheet's cell can be too small. A search of twice the effort from another seed, on 25 random pairs whose surface mostly stays intact, ended over 0.1 eV lower for 8 of 129 structures and as much higher for 1 (by at most 1.2 eV, or 11% of that one's binding against free atoms). It found 6 forms that the first hadn't, and missed 3. With a denser mesh (and a metal one layer thicker) or a wider sheet, the binding per atom of 12 clusters of four against free atoms moved by at most 0.09 eV (2%). Heaped less flat moved by at most 0.11 eV (10% of its mean size), but for one case whose new search missed the lowest heap, by 2.0 eV."], "members": [{"member": "Ag", "r²SCAN+rVV10": 0.39, "RPBE": 0.16, "PBEsol": 0.4}, {"member": "Al", "r²SCAN+rVV10": 0.25, "RPBE": 0.36, "PBEsol": 0.27}, {"member": "Au", "r²SCAN+rVV10": 0.32, "RPBE": 0.03, "PBEsol": 0.35}, {"member": "Co", "r²SCAN+rVV10": 1.57, "RPBE": 1.67}, {"member": "Cu", "r²SCAN+rVV10": 0.83, "RPBE": 0.63, "PBEsol": 0.84}, {"member": "Fe", "r²SCAN+rVV10": 1.7, "RPBE": 1.6}, {"member": "Ir", "r²SCAN+rVV10": 2.53, "RPBE": 2.25, "PBEsol": 2.71}, {"member": "Mg", "r²SCAN+rVV10": -0.15, "RPBE": 0.04, "PBEsol": -0.15}, {"member": "Mo", "r²SCAN+rVV10": 2.44, "RPBE": 2.28, "PBEsol": 2.53}, {"member": "Nb", "note": "Its own record lists doubts.", "r²SCAN+rVV10": 2.16, "RPBE": 2.1, "PBEsol": 2.24}, {"member": "Ni", "r²SCAN+rVV10": 1.48, "RPBE": 1.29}, {"member": "Pd", "note": "Its own record lists doubts.", "r²SCAN+rVV10": 0.71, "RPBE": 0.44, "PBEsol": 0.78}, {"member": "Pt", "note": "Its own record lists doubts.", "r²SCAN+rVV10": 1.13, "RPBE": 0.82, "PBEsol": 1.22}, {"member": "Re", "r²SCAN+rVV10": 3.62, "RPBE": 3.4, "PBEsol": 3.71}, {"member": "Rh", "r²SCAN+rVV10": 1.76, "RPBE": 1.55, "PBEsol": 1.97}, {"member": "Ru", "r²SCAN+rVV10": 2.54, "RPBE": 2.41, "PBEsol": 2.85}, {"member": "Ta", "r²SCAN+rVV10": 3.07, "RPBE": 2.93, "PBEsol": 3.04}, {"member": "Ti", "r²SCAN+rVV10": 1.34, "RPBE": 1.5, "PBEsol": 1.49}, {"member": "W", "r²SCAN+rVV10": 3.74, "RPBE": 3.44, "PBEsol": 3.65}, {"member": "Zn", "r²SCAN+rVV10": 0.17, "RPBE": 0.05, "PBEsol": 0.17}], "agreement": {"margin": 0.04, "RPBE against r²SCAN+rVV10": {"on_each_member's_sign": {"agree": 18, "disagree": 0, "too_close_to_tell": 2}, "on_each_pair's_order": {"agree": 178, "disagree": 6, "too_close_to_tell": 6}, "mean_difference": -0.133, "mean_absolute_difference_as_percent_of_the_mean_size": 11.8, "mean_absolute_difference_in_changes_between_members_as_percent_of_their_mean_size": 12.9}, "PBEsol against r²SCAN+rVV10": {"on_each_member's_sign": {"agree": 17, "disagree": 0}, "on_each_pair's_order": {"agree": 134, "disagree": 1, "too_close_to_tell": 1}, "mean_difference": 0.0718, "mean_absolute_difference_as_percent_of_the_mean_size": 5.4, "mean_absolute_difference_in_changes_between_members_as_percent_of_their_mean_size": 7.4}}}, {"quantity": "heaped less flat, for the whole cluster (positive if flat is lower), in eV", "methods_and_checks": ["Slab DFT in our DFT code, on the lowest flat and heaped clusters that a search with learned potentials and DFT found. Each semilocal method relaxed those, and any hybrid's or VASP's values are single points. A positive binding is a gain. One that breaks or much stretches a bond of the slab counts as reacted, and is used only where no other was found, or where most clusters react. A cluster is heaped if an atom sits on top of others, or stands over 1.2 Å above one and clearly further from the slab, so an upright one counts. Any other is called flat, and can be tilted, puckered or even three-dimensional. Either may be a saddle. This method missed our own marks against measurements. In r²SCAN+rVV10, dimers' binding on metals had a median error of 47% (0.09 eV; always guessing the measured median gives 34%), too strong in 6 of 14, with the right sign in 10 of 11 changes over 0.1 eV. Lone atoms' binding, nearly all on metals, had a median error of 26% (0.53 eV; always guessing the measured median gives 15%), too strong in 21 of 26, with the right sign in 48 of 62 changes over 0.1 eV. Whether the flat cluster of six is the lower gave the observed wetting in 50 of 59 pairs, and wrongly said 'wets' in 9 and 'does not wet' in 0, while guessing that metals alone are wetted gets 50. No nitride, silica or passivated face was among these. The search can miss a form's lowest cluster, and the slab, its mesh or a sheet's cell can be too small. A search of twice the effort from another seed, on 25 random pairs whose surface mostly stays intact, ended over 0.1 eV lower for 8 of 129 structures and as much higher for 1 (by at most 1.2 eV, or 11% of that one's binding against free atoms). It found 6 forms that the first hadn't, and missed 3. With a denser mesh (and a metal one layer thicker) or a wider sheet, the binding per atom of 12 clusters of four against free atoms moved by at most 0.09 eV (2%). Heaped less flat moved by at most 0.11 eV (10% of its mean size), but for one case whose new search missed the lowest heap, by 2.0 eV."], "members": [{"member": "Au", "r²SCAN+rVV10": 1.69, "RPBE": 0.99, "PBEsol": 1.55}, {"member": "Ir", "r²SCAN+rVV10": 2.29, "RPBE": 1.71, "PBEsol": 2.33}, {"member": "Pt", "note": "Its own record lists doubts.", "r²SCAN+rVV10": 2.73, "RPBE": 2.03, "PBEsol": 2.62}, {"member": "Sb", "r²SCAN+rVV10": 2.34, "RPBE": 1.76, "PBEsol": 2.27}, {"member": "Zn", "r²SCAN+rVV10": 0.91, "RPBE": 0.38, "PBEsol": 0.86}], "agreement": {"margin": 0.05, "all methods": {"on_each_member's_sign": {"agree": 5, "disagree": 0}, "on_each_pair's_order": {"agree": 9, "disagree": 0, "too_close_to_tell": 1}}, "RPBE against r²SCAN+rVV10": {"on_each_member's_sign": {"agree": 5, "disagree": 0}, "on_each_pair's_order": {"agree": 9, "disagree": 0, "too_close_to_tell": 1}, "mean_difference": -0.618, "mean_absolute_difference_as_percent_of_the_mean_size": 31.0, "mean_absolute_difference_in_changes_between_members_as_percent_of_their_mean_size": 10.7}, "PBEsol against r²SCAN+rVV10": {"on_each_member's_sign": {"agree": 5, "disagree": 0}, "on_each_pair's_order": {"agree": 9, "disagree": 0, "too_close_to_tell": 1}, "mean_difference": -0.066, "mean_absolute_difference_as_percent_of_the_mean_size": 4.1, "mean_absolute_difference_in_changes_between_members_as_percent_of_their_mean_size": 9.8}}}]}